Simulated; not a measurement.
{"material": "I-42d AgGaS₂(101) on P4₁2₁2 TeO₂(110)", "family": "junctions of semiconductors and insulators", "design": {"substrate": "TeO2", "film": "AgGaS2", "fit": 1}, "method": "One abrupt interface between two stoichiometric slabs in vacuum, at 0 K, with the film strained to the substrate. Each crystal was relaxed beforehand in r²SCAN+rVV10 in VASP. The learned potential PET-MAD ranked its faces and endings, and with D3 chose the arrangement, and but for a ferromagnet set the film's thinning and inner displacements and each slab's far face, which DFT holds as they are. r²SCAN+rVV10 in our DFT code (PAW, 480 eV, dipole correction) relaxed up to 6 Å on each side of the interface, and the same atoms of each slab alone, for up to three pairs of endings. The values are those of the pair with the highest work of separation less what its two cuts cost in the potential. Band edges are those of the unstrained bulk crystals in HSE06, plus any spin–orbit shift from r²SCAN in VASP, lined up by the atoms' potentials in each slab's middle, and followed to the interface along any field there.", "check_against_measurements": {"summary": "The valence offsets were compared with published measurements on 103 pairs, whatever face was measured, and the conduction offsets on 40, many of them derived from measured gaps. They were 0.91 and 0.93 eV off (root mean square). Half of the valence offsets were within 0.38 eV, but 19 missed by over 1 eV, and the worst by 3.9 eV. Sorted afterwards, those with a face that is said to be made neutral by a partly filled plane, or with a warning of a field, did no better than predicting no change, and those with a gap of over 6 eV were about 1.2 eV off. The work and the dipole are unchecked. About a fifth of the library was added after this comparison: most of its magnets, ordered alloys and semimetals, every crystal of over 24 atoms, and those with Pr, Nd or a noble gas.", "properties": {"valence offset": {"bar": "missed, with a mean error in a change of 0.92 eV, against a bar of 0.35 and 1.76 for predicting no change", "least_change_taken_as_resolved": "0.95 eV"}, "conduction offset": {"bar": "missed, with a mean error in a change of 0.70 eV, against a bar of 0.35 and 1.42 for predicting no change", "least_change_taken_as_resolved": "0.95 eV"}}}, "known_limit": "An outer plane is only partly filled on TeO₂(110) (which keeps O of a plane of TeO₂). Such a face's bare levels may be far from a real surface's, and so may the line-up where the crystals hardly bond. The comparison with measurements didn't count these among its partly filled polar planes. Where a line on other endings gives only their values, their warnings weren't printed. Such an ending may have a field, charge in its bands, next to no gap or rearranged atoms, as about half of those in a test of junctions did. Our DFT code often warns that a k-mesh, which is shifted off Γ, lacks the crystal's symmetry. For 107 bulk crystals with that warning, the HSE06 gaps were within 0.1 eV of VASP's. Its effect on the slabs is untested.", "warnings": ["Nothing tests whether the two crystals would react, or whether this interface could be grown. Other faces, endings or oxygen contents can give very different values."], "caution": "Some of these results are doubtful; see the notes after them.", "substrate": {"formula": "TeO2", "space_group": "P4_12_12", "lattice_lengths_A": [4.776, 4.776, 7.6], "face": "(110)", "cells_in_the_ending": 1, "outer_planes_before_relaxing": "O, Te₂ at 0.5 Å, O at 0.8 Å, O₂ at 1.7 Å", "hse06_gap_eV": 4.13, "spin_orbit_coupling_included": true, "bare_ionisation_energy_eV": 6.51, "bare_electron_affinity_eV": 2.39}, "film": {"formula": "AgGaS2", "space_group": "I-42d", "lattice_lengths_A": [5.735, 5.735, 10.313], "face": "(101)", "cells_in_the_ending": 1, "outer_planes_before_relaxing": "S, Ga at 0.4 Å, S at 1.1 Å, Ga at 1.7 Å", "hse06_gap_eV": 2.27, "spin_orbit_coupling_included": true, "bare_ionisation_energy_eV": 6.62, "bare_electron_affinity_eV": 4.35}, "fit": "3 cells of AgGaS₂(101) on 2 of TeO₂(110), with [11-1] along [1-10], in 102.7 Å² and 264 atoms; the film is strained by +4.6% and −3.3% in the plane and −0.1% along its normal", "values": {"valence_offset_eV": 0.8, "conduction_offset_eV": -1.05, "work_of_separation_J_per_m2": 0.56, "shortest_distance_across_A": 1.89, "interface_dipole_eV": 0.91, "alignment": "straddling (type I), with the lower conduction edge in AgGaS₂ and the higher valence edge in AgGaS₂"}, "standard_errors": {}, "definitions": {"valence_offset_eV": "The film's valence edge less the substrate's.", "conduction_offset_eV": "The film's conduction edge less the substrate's.", "work_of_separation_J_per_m2": "The energy to part the interface into two relaxed slabs, with the film still strained.", "shortest_distance_across_A": "The shortest distance between an atom of the substrate and one of the film.", "interface_dipole_eV": "How far joining raises the film's levels against the substrate's, from where a common vacuum level puts them."}, "search": ["the learned potential PET-MAD, with D3's dispersion, relaxed 128 placings of 4 pairs of endings, and has a work of separation of 0.54 J/m² for this one", "TeO₂ ends, before relaxing and in one cell of its face, in O, Te₂ at 0.5 Å, O at 0.8 Å, O₂ at 1.7 Å", "AgGaS₂ ends, before relaxing and in one cell of its face, in S, Ga at 0.4 Å, S at 1.1 Å, Ga at 1.7 Å"], "other_endings": ["in the same DFT with TeO₂ ending in Te₂, O₂ at 0.4 Å, O₂ at 1.3 Å, O₂ at 2.0 Å, which ranks 0.10 J/m² behind: valence offset +0.18 eV, conduction offset −1.67 eV, dipole +0.71 eV and work of separation 0.39 J/m²", "in the same DFT with TeO₂ ending in Te₂, O₂ at 0.4 Å, O₂ at 1.3 Å, O₂ at 2.0 Å and AgGaS₂ ending in Ag, S at 0.6 Å, Ag at 1.3 Å, S at 2.1 Å, which ranks 0.13 J/m² behind: valence offset +0.83 eV, conduction offset −1.02 eV, dipole +0.95 eV and work of separation 0.35 J/m²"], "bonding": "shortest distance across 1.89 Å (Ga–O, the film's atom first); contacts within 1.17 times their covalent radii and 0.7 Å of both atoms' shortest: Ga–O 1.9 per nm² at 1.89–1.90 Å", "structure": {"cell_A": [[6.754, 0.0, 0.0], [0.0, 15.2, 0.0], [0.0, 0.0, 60.48]], "symbols": "O Te Te O O O O O O O Te Te Te Te O O O O O O O O Te Te Te Te O O O O O O O O Te Te Te Te O O O O O O O O Te Te Te Te O O O O O O O O Te Te Te Te O O O O O O O Te Te O O Te Te O O O O O O O Te Te Te Te O O O O O O O O Te Te Te Te O O O O O O O O Te Te Te Te O O O O O O O O Te Te Te Te O O O O O O O O Te Te Te Te O O O O O O O Te Te O Ag S Ag S Ga S Ga S Ag S Ag S Ga S Ga S Ag S Ag S Ga S Ga S Ag S Ag S Ga S Ga S Ag S Ag S Ga S Ga S Ag S Ag S Ga S Ga S Ag S Ag S Ga S Ga S Ag S Ag S Ga S Ga S Ag S Ag S Ga S Ga S Ag S Ag S Ga S Ga S Ag S Ag S Ga S Ga S Ag S Ag S Ga S Ga S Ag S Ag S Ga S Ga S Ag S Ag S Ga S Ga S Ag S Ag S Ga S Ga S", "substrate_atoms": 144, "positions_from_the_learned_potential_A": [[5.14, 2.94, 6.97], [3.64, 2.23, 7.66], [6.25, 15.18, 7.77], [4.35, 0.4, 7.97], [0.32, 1.21, 8.89], [6.2, 6.06, 8.84], [2.92, 5.31, 9.67], [3.8, 2.48, 9.57], [1.27, 3.25, 10.44], [5.36, 4.21, 10.7], [3.27, 3.94, 10.82], [0.09, 1.89, 10.96], [6.54, 5.65, 10.92], [3.31, 15.16, 11.09], [5.35, 7.08, 11.32], [1.26, 0.44, 11.39], [3.74, 1.36, 12.31], [2.92, 6.15, 12.31], [6.38, 5.25, 13.02], [0.41, 2.4, 12.98], [4.71, 3.31, 13.93], [2.04, 4.29, 13.93], [0.0, 3.8, 14.19], [3.53, 1.9, 14.34], [3.22, 5.7, 14.34], [0.0, 0.0, 14.49], [2.04, 7.11, 14.75], [4.71, 0.49, 14.75], [0.41, 1.41, 15.68], [6.35, 6.19, 15.68], [2.97, 5.21, 16.38], [3.78, 2.39, 16.38], [1.34, 3.31, 17.31], [5.42, 4.29, 17.31], [3.38, 3.8, 17.56], [0.15, 1.9, 17.72], [6.6, 5.7, 17.72], [3.38, 0.0, 17.87], [5.42, 7.11, 18.12], [1.34, 0.49, 18.12], [3.78, 1.41, 19.05], [2.97, 6.19, 19.05], [6.35, 5.21, 19.76], [0.41, 2.39, 19.76], [4.71, 3.31, 20.69], [2.04, 4.29, 20.69], [0.0, 3.8, 20.94], [3.53, 1.9, 21.09], [3.22, 5.7, 21.09], [0.0, 0.0, 21.25], [2.04, 7.11, 21.5], [4.71, 0.49, 21.5], [0.35, 1.42, 22.47], [6.4, 6.22, 22.53], [3.0, 5.21, 23.12], [3.84, 2.33, 23.14], [1.41, 3.32, 23.9], [5.43, 4.27, 23.97], [3.41, 3.77, 24.31], [0.27, 1.92, 24.5], [6.54, 5.73, 24.5], [3.52, 0.16, 24.81], [5.39, 7.13, 24.96], [1.45, 0.52, 24.88], [3.95, 1.61, 25.81], [2.96, 6.44, 25.93], [5.81, 4.87, 26.61], [0.93, 2.73, 26.48], [1.45, 5.4, 27.73], [0.19, 3.9, 27.71], [3.31, 5.99, 27.77], [3.1, 7.65, 28.57], [5.14, 10.54, 6.97], [3.64, 9.83, 7.66], [6.25, 7.58, 7.77], [4.35, 8.0, 7.97], [0.32, 8.81, 8.89], [6.2, 13.66, 8.84], [2.92, 12.91, 9.67], [3.8, 10.08, 9.57], [1.27, 10.85, 10.44], [5.36, 11.81, 10.7], [3.27, 11.54, 10.82], [0.09, 9.49, 10.96], [6.54, 13.25, 10.92], [3.31, 7.56, 11.09], [5.35, 14.68, 11.32], [1.26, 8.04, 11.39], [3.74, 8.96, 12.31], [2.92, 13.75, 12.31], [6.38, 12.85, 13.02], [0.41, 9.99, 12.98], [4.71, 10.91, 13.93], [2.04, 11.89, 13.93], [0.0, 11.4, 14.19], [3.53, 9.5, 14.34], [3.22, 13.3, 14.34], [0.0, 7.6, 14.49], [2.04, 14.71, 14.75], [4.71, 8.09, 14.75], [0.41, 9.01, 15.68], [6.35, 13.79, 15.68], [2.97, 12.81, 16.38], [3.78, 9.99, 16.38], [1.34, 10.91, 17.31], [5.42, 11.89, 17.31], [3.38, 11.4, 17.56], [0.15, 9.5, 17.72], [6.6, 13.3, 17.72], [3.38, 7.6, 17.87], [5.42, 14.71, 18.12], [1.34, 8.09, 18.12], [3.78, 9.01, 19.05], [2.97, 13.79, 19.05], [6.35, 12.81, 19.76], [0.41, 9.99, 19.76], [4.71, 10.91, 20.69], [2.04, 11.89, 20.69], [0.0, 11.4, 20.94], [3.53, 9.5, 21.09], [3.22, 13.3, 21.09], [0.0, 7.6, 21.25], [2.04, 14.71, 21.5], [4.71, 8.09, 21.5], [0.42, 9.06, 22.37], [6.34, 13.79, 22.43], [2.93, 12.76, 23.12], [3.77, 9.96, 23.11], [1.35, 10.87, 24.2], [5.45, 11.86, 23.94], [3.4, 11.36, 24.34], [0.1, 9.46, 24.47], [6.63, 13.25, 24.48], [3.36, 7.82, 24.59], [5.51, 14.69, 24.98], [1.28, 8.02, 24.76], [3.72, 9.27, 25.66], [2.95, 13.99, 26.24], [6.25, 12.57, 26.43], [0.13, 9.77, 26.53], [2.16, 11.48, 27.18], [0.24, 11.29, 27.61], [3.1, 13.04, 27.87], [1.45, 13.5, 28.64], [5.04, 13.06, 53.05], [5.27, 9.07, 53.51], [2.44, 12.06, 52.29], [6.68, 11.95, 51.77], [5.46, 9.97, 51.47], [1.03, 0.18, 50.74], [6.52, 13.56, 50.12], [6.59, 9.02, 49.69], [3.1, 12.05, 48.88], [0.72, 12.66, 48.25], [6.31, 10.48, 47.62], [1.69, 0.72, 46.81], [0.61, 13.94, 46.36], [0.67, 9.16, 45.75], [3.92, 12.39, 45.13], [1.73, 12.9, 44.67], [0.44, 10.87, 43.87], [4.81, 11.46, 43.24], [1.4, 14.35, 42.61], [1.28, 9.65, 41.8], [4.71, 12.75, 41.36], [2.51, 13.03, 40.74], [1.26, 11.19, 40.12], [5.83, 11.7, 39.67], [2.29, 14.74, 38.86], [6.66, 0.13, 38.23], [5.5, 13.16, 37.61], [3.13, 13.53, 36.79], [2.05, 11.55, 36.35], [6.61, 11.83, 35.73], [5.36, 10.0, 35.11], [0.91, 0.31, 34.7], [6.38, 13.48, 33.79], [6.26, 9.15, 33.19], [2.99, 11.81, 32.34], [0.56, 12.38, 31.7], [6.22, 10.36, 31.22], [2.0, 0.74, 30.59], [0.64, 14.15, 30.23], [0.56, 9.14, 29.67], [0.54, 7.99, 53.05], [0.76, 4.0, 53.51], [4.69, 6.99, 52.29], [2.17, 6.88, 51.77], [0.96, 4.9, 51.47], [3.28, 10.32, 50.74], [2.02, 8.49, 50.12], [2.09, 3.95, 49.69], [5.35, 6.98, 48.88], [2.97, 7.59, 48.25], [1.81, 5.42, 47.62], [3.94, 10.85, 46.81], [2.86, 8.88, 46.36], [2.92, 4.09, 45.75], [6.17, 7.32, 45.13], [3.98, 7.83, 44.67], [2.7, 5.8, 43.87], [0.31, 6.39, 43.24], [3.66, 9.29, 42.61], [3.53, 4.59, 41.8], [0.2, 7.68, 41.36], [4.76, 7.96, 40.74], [3.51, 6.13, 40.12], [1.32, 6.64, 39.67], [4.54, 9.67, 38.86], [2.15, 10.26, 38.23], [1.0, 8.09, 37.61], [5.38, 8.46, 36.79], [4.3, 6.48, 36.35], [2.1, 6.76, 35.73], [0.86, 4.93, 35.11], [3.2, 10.59, 34.62], [1.86, 8.58, 33.93], [1.78, 4.01, 33.28], [5.24, 6.93, 32.53], [2.82, 7.32, 31.92], [1.72, 5.39, 31.47], [4.06, 10.58, 30.37], [2.73, 8.7, 30.1], [2.99, 4.15, 30.03], [2.79, 2.92, 53.05], [3.02, 14.14, 53.51], [0.19, 1.93, 52.29], [4.43, 1.82, 51.77], [3.21, 15.03, 51.47], [5.53, 5.25, 50.74], [4.27, 3.42, 50.12], [4.34, 14.09, 49.69], [0.84, 1.92, 48.88], [5.22, 2.52, 48.25], [4.06, 0.35, 47.62], [6.19, 5.78, 46.81], [5.11, 3.81, 46.36], [5.17, 14.22, 45.75], [1.67, 2.26, 45.13], [6.23, 2.77, 44.67], [4.95, 0.74, 43.87], [2.56, 1.33, 43.24], [5.91, 4.22, 42.61], [5.79, 14.72, 41.8], [2.45, 2.61, 41.36], [0.26, 2.89, 40.74], [5.77, 1.06, 40.12], [3.58, 1.57, 39.67], [0.04, 4.61, 38.86], [4.4, 5.2, 38.23], [3.25, 3.02, 37.61], [0.88, 3.39, 36.79], [6.55, 1.42, 36.35], [4.35, 1.7, 35.73], [3.11, 15.06, 35.11], [5.45, 5.5, 34.64], [4.17, 3.48, 33.88], [4.0, 14.1, 33.19], [1.02, 1.69, 32.63], [5.31, 2.1, 32.09], [4.09, 0.23, 31.32], [6.35, 5.65, 30.6], [4.92, 4.02, 31.12], [5.35, 14.82, 29.54]], "relaxed_positions_A": [[5.14, 2.94, 6.97], [3.64, 2.23, 7.66], [6.25, 15.18, 7.77], [4.35, 0.4, 7.97], [0.32, 1.21, 8.89], [6.2, 6.06, 8.84], [2.92, 5.31, 9.67], [3.8, 2.48, 9.57], [1.27, 3.25, 10.44], [5.36, 4.21, 10.7], [3.27, 3.94, 10.82], [0.09, 1.89, 10.96], [6.54, 5.65, 10.92], [3.31, 15.16, 11.09], [5.35, 7.08, 11.32], [1.26, 0.44, 11.39], [3.74, 1.36, 12.31], [2.92, 6.15, 12.31], [6.38, 5.25, 13.02], [0.41, 2.4, 12.98], [4.71, 3.31, 13.93], [2.04, 4.29, 13.93], [0.0, 3.8, 14.19], [3.53, 1.9, 14.34], [3.22, 5.7, 14.34], [0.0, 0.0, 14.49], [2.04, 7.11, 14.75], [4.71, 0.49, 14.75], [0.41, 1.41, 15.68], [6.35, 6.19, 15.68], [2.97, 5.21, 16.38], [3.78, 2.39, 16.38], [1.34, 3.31, 17.31], [5.42, 4.29, 17.31], [3.38, 3.8, 17.56], [0.15, 1.9, 17.72], [6.6, 5.7, 17.72], [3.38, 0.0, 17.87], [5.42, 7.11, 18.12], [1.34, 0.49, 18.12], [3.78, 1.41, 19.05], [2.97, 6.19, 19.05], [6.35, 5.21, 19.76], [0.41, 2.39, 19.76], [4.71, 3.31, 20.69], [2.04, 4.29, 20.69], [0.0, 3.8, 20.94], [3.53, 1.9, 21.09], [3.22, 5.7, 21.09], [0.0, 0.0, 21.25], [2.04, 7.11, 21.5], [4.71, 0.49, 21.5], [0.35, 1.4, 22.48], [6.4, 6.2, 22.5], [3.01, 5.24, 23.13], [3.85, 2.36, 23.14], [1.41, 3.32, 23.82], [5.42, 4.3, 24.01], [3.38, 3.79, 24.29], [0.26, 1.97, 24.47], [6.52, 5.77, 24.49], [3.49, 0.17, 24.84], [5.39, 7.2, 24.87], [1.42, 0.59, 24.94], [3.94, 1.59, 25.85], [3.0, 6.48, 25.94], [5.82, 5.08, 26.61], [0.93, 2.95, 26.4], [1.47, 5.49, 27.8], [0.17, 4.05, 27.67], [3.34, 6.02, 27.75], [3.2, 7.67, 28.57], [5.14, 10.54, 6.97], [3.64, 9.83, 7.66], [6.25, 7.58, 7.77], [4.35, 8.0, 7.97], [0.32, 8.81, 8.89], [6.2, 13.66, 8.84], [2.92, 12.91, 9.67], [3.8, 10.08, 9.57], [1.27, 10.85, 10.44], [5.36, 11.81, 10.7], [3.27, 11.54, 10.82], [0.09, 9.49, 10.96], [6.54, 13.25, 10.92], [3.31, 7.56, 11.09], [5.35, 14.68, 11.32], [1.26, 8.04, 11.39], [3.74, 8.96, 12.31], [2.92, 13.75, 12.31], [6.38, 12.85, 13.02], [0.41, 9.99, 12.98], [4.71, 10.91, 13.93], [2.04, 11.89, 13.93], [0.0, 11.4, 14.19], [3.53, 9.5, 14.34], [3.22, 13.3, 14.34], [0.0, 7.6, 14.49], [2.04, 14.71, 14.75], [4.71, 8.09, 14.75], [0.41, 9.01, 15.68], [6.35, 13.79, 15.68], [2.97, 12.81, 16.38], [3.78, 9.99, 16.38], [1.34, 10.91, 17.31], [5.42, 11.89, 17.31], [3.38, 11.4, 17.56], [0.15, 9.5, 17.72], [6.6, 13.3, 17.72], [3.38, 7.6, 17.87], [5.42, 14.71, 18.12], [1.34, 8.09, 18.12], [3.78, 9.01, 19.05], [2.97, 13.79, 19.05], [6.35, 12.81, 19.76], [0.41, 9.99, 19.76], [4.71, 10.91, 20.69], [2.04, 11.89, 20.69], [0.0, 11.4, 20.94], [3.53, 9.5, 21.09], [3.22, 13.3, 21.09], [0.0, 7.6, 21.25], [2.04, 14.71, 21.5], [4.71, 8.09, 21.5], [0.42, 9.04, 22.38], [6.35, 13.79, 22.43], [2.94, 12.77, 23.12], [3.75, 9.98, 23.1], [1.33, 10.88, 24.2], [5.44, 11.86, 23.97], [3.38, 11.37, 24.33], [0.07, 9.48, 24.47], [6.6, 13.27, 24.48], [3.34, 7.86, 24.58], [5.46, 14.69, 24.96], [1.28, 8.07, 24.8], [3.72, 9.3, 25.65], [2.91, 14.02, 26.27], [6.23, 12.6, 26.44], [0.04, 9.81, 26.52], [2.1, 11.49, 27.13], [0.19, 11.3, 27.6], [3.11, 12.99, 27.83], [1.53, 13.47, 28.69], [5.05, 13.02, 53.06], [5.28, 9.04, 53.53], [2.45, 12.03, 52.3], [6.69, 11.92, 51.78], [5.47, 9.93, 51.48], [1.04, 0.15, 50.75], [6.53, 13.52, 50.13], [6.6, 8.99, 49.7], [3.11, 12.02, 48.9], [0.72, 12.62, 48.26], [6.32, 10.45, 47.63], [1.7, 0.69, 46.82], [0.62, 13.91, 46.38], [0.67, 9.12, 45.76], [3.93, 12.36, 45.14], [1.74, 12.87, 44.69], [0.45, 10.84, 43.89], [4.82, 11.43, 43.25], [1.41, 14.32, 42.63], [1.29, 9.62, 41.81], [4.71, 12.71, 41.37], [2.52, 12.99, 40.75], [1.27, 11.16, 40.13], [5.84, 11.67, 39.68], [2.3, 14.71, 38.88], [6.66, 0.1, 38.25], [5.51, 13.12, 37.62], [3.14, 13.49, 36.81], [2.06, 11.52, 36.36], [6.61, 11.8, 35.74], [5.37, 9.96, 35.12], [0.92, 0.29, 34.7], [6.39, 13.45, 33.81], [6.29, 9.13, 33.2], [3.05, 11.78, 32.34], [0.61, 12.34, 31.74], [6.27, 10.34, 31.23], [2.01, 0.71, 30.6], [0.68, 14.1, 30.27], [0.62, 9.13, 29.67], [0.55, 7.96, 53.06], [0.77, 3.97, 53.53], [4.7, 6.96, 52.3], [2.18, 6.85, 51.78], [0.97, 4.87, 51.48], [3.29, 10.28, 50.75], [2.03, 8.46, 50.13], [2.1, 3.92, 49.7], [5.36, 6.95, 48.9], [2.98, 7.56, 48.26], [1.82, 5.38, 47.63], [3.95, 10.82, 46.82], [2.87, 8.84, 46.38], [2.93, 4.06, 45.76], [6.18, 7.29, 45.14], [3.99, 7.8, 44.69], [2.7, 5.77, 43.89], [0.32, 6.36, 43.25], [3.67, 9.25, 42.63], [3.54, 4.56, 41.81], [0.21, 7.65, 41.37], [4.77, 7.93, 40.75], [3.52, 6.09, 40.13], [1.33, 6.61, 39.68], [4.55, 9.64, 38.88], [2.16, 10.23, 38.25], [1.01, 8.06, 37.62], [5.39, 8.43, 36.81], [4.31, 6.45, 36.36], [2.11, 6.73, 35.74], [0.86, 4.9, 35.12], [3.21, 10.56, 34.63], [1.88, 8.54, 33.94], [1.85, 4.01, 33.31], [5.25, 6.93, 32.56], [2.85, 7.31, 31.92], [1.77, 5.36, 31.48], [4.12, 10.57, 30.37], [2.78, 8.7, 30.1], [3.03, 4.12, 30.03], [2.8, 2.89, 53.06], [3.02, 14.1, 53.53], [0.2, 1.89, 52.3], [4.43, 1.78, 51.78], [3.22, 15.0, 51.48], [5.54, 5.22, 50.75], [4.28, 3.39, 50.13], [4.35, 14.05, 49.7], [0.85, 1.88, 48.9], [5.23, 2.49, 48.26], [4.07, 0.32, 47.63], [6.2, 5.75, 46.82], [5.12, 3.78, 46.38], [5.18, 14.19, 45.76], [1.68, 2.22, 45.14], [6.24, 2.74, 44.69], [4.96, 0.7, 43.89], [2.57, 1.29, 43.25], [5.92, 4.19, 42.63], [5.79, 14.69, 41.81], [2.46, 2.58, 41.37], [0.27, 2.86, 40.75], [5.77, 1.03, 40.13], [3.58, 1.54, 39.68], [0.05, 4.57, 38.88], [4.41, 5.16, 38.25], [3.26, 2.99, 37.62], [0.88, 3.36, 36.81], [6.56, 1.38, 36.36], [4.36, 1.66, 35.74], [3.12, 15.03, 35.12], [5.46, 5.45, 34.65], [4.25, 3.38, 33.85], [4.01, 14.06, 33.22], [1.09, 1.71, 32.66], [5.36, 2.04, 32.04], [4.08, 0.17, 31.34], [6.38, 5.63, 30.67], [4.96, 3.98, 31.12], [5.33, 14.64, 29.6]], "largest_force_eV_per_A": 0.056}, "notes_on_the_results": {"warnings": ["The interface has rearranged, moving an atom of O in TeO₂ by 1.4 Å. The work includes that, and another search could end elsewhere."]}, "run_times": ["structure search with the learned potential PET-MAD and D3 (264 atoms): 1,060 s on 16 vCPUs (Intel Xeon).", "r²SCAN+rVV10 potentials and edges of a bulk crystal in our DFT code, 2 runs (8 to 12 atoms): 5 to 6 s each on 16 vCPUs (AMD EPYC).", "HSE06 band edges of a bulk crystal in our DFT code, 2 runs (8 to 12 atoms): 10 to 11 s each on 16 vCPUs (AMD EPYC).", "r²SCAN+rVV10 relaxation of a slab in our DFT code, 3 runs (264 atoms): 1,058 to 2,610 s each on 60 vCPUs (AMD EPYC, Intel Xeon).", "r²SCAN+rVV10 single point of a slab in our DFT code, 3 runs (264 atoms): 211 to 324 s each on 60 vCPUs (AMD EPYC).", "r²SCAN+rVV10 relaxation of a slab in our DFT code, 4 runs (120 to 144 atoms): 93 to 491 s each on 16 vCPUs (AMD EPYC).", "r²SCAN+rVV10 single point of a slab in our DFT code, 4 runs (120 to 144 atoms): 97 to 197 s each on 16 vCPUs (AMD EPYC, Intel Xeon)."]}